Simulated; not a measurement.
{"material": "P-3m1 BaMg₂Bi₂(0001) on P-1 Mg₂V₂O₇(001)", "family": "junctions of semiconductors and insulators", "design": {"substrate": "Mg2V2O7", "film": "BaMg2Bi2", "fit": 1}, "method": "One abrupt interface between two stoichiometric slabs in vacuum, at 0 K, with the film strained to the substrate. Indices are on the axes of each space group's standard setting. Each crystal was relaxed beforehand in r²SCAN+rVV10 in VASP. The learned potential PET-MAD ranked its faces and endings, and with D3 chose the arrangement, and but for magnetic metals and some other magnets set the film's thinning and inner displacements and each slab's far face, which DFT holds as they are. r²SCAN+rVV10 in our DFT code (PAW, 480 eV, dipole correction) relaxed up to 6 Å on each side of the interface, and the same atoms of each slab alone, for up to three pairs of endings. The values are those of the pair with the highest work of separation less the cost of its two cuts, which is the potential's less what the bare slabs gain in DFT. Band edges are those of the unstrained bulk crystals in HSE06, plus any spin–orbit shift, lined up by the atoms' potentials in each slab's middle, and followed to the interface along any field there. The spin–orbit shifts of BaMg₂Bi₂ are HSE06's own, on that build. They're how far the whole zone's edges move, against the mean potential, when the coupling is turned on.", "check_against_measurements": {"summary": "The valence offsets were compared with published measurements on 103 pairs, whatever face was measured, and the conduction offsets on 40, many of them derived from measured gaps. They were 0.91 and 0.93 eV off (root mean square). Half of the valence offsets were within 0.38 eV, but 19 missed by over 1 eV, and the worst by 3.9 eV. Sorted afterwards, those with a face that is said to be made neutral by a partly filled plane, or with a warning of a field, did no better than predicting no change, and those with a gap of over 6 eV were about 1.2 eV off. The work and the dipole are unchecked. About a fifth of the library was added after this comparison: most of its magnets, ordered alloys and semimetals, every crystal of over 24 atoms, and those with Pr, Nd or a noble gas.", "properties": {"valence offset": {"bar": "missed, with a mean error in a change of 0.92 eV, against a bar of 0.35 and 1.76 for predicting no change", "least_change_taken_as_resolved": "0.95 eV"}, "conduction offset": {"bar": "missed, with a mean error in a change of 0.70 eV, against a bar of 0.35 and 1.42 for predicting no change", "least_change_taken_as_resolved": "0.95 eV"}}}, "warnings": ["Nothing tests how far the two crystals would react in time, or whether this interface could be grown. Other faces, endings or oxygen contents can give very different values."], "caution": "Some of these results are doubtful; see the notes after them.", "substrate": {"formula": "Mg2V2O7", "space_group": "P-1", "lattice_lengths_A": [4.923, 5.367, 10.513], "face": "(001)", "cells_in_the_ending": 1, "outer_planes_before_relaxing": "O₂, Mg at 0.4 Å, V at 0.9 Å, O₂ at 1.8 Å", "on_the_relaxed_bare_face": "each element's outermost atom lies at a depth of 0.0 Å for O, 0.6 Å for Mg and 1.0 Å for V", "hse06_gap_eV": 4.22, "r2scan_rvv10_gap_without_spin_orbit_coupling_eV": 3.02, "spin_orbit_coupling_included": false, "bare_ionisation_energy_eV": 8.21, "bare_electron_affinity_eV": 3.99}, "film": {"formula": "BaMg2Bi2", "space_group": "P-3m1", "lattice_lengths_A": [4.86, 4.86, 8.248], "face": "(0001)", "cells_in_the_ending": 1, "outer_planes_before_relaxing": "Mg, Bi at 0.9 Å", "on_the_relaxed_bare_face": "each element's outermost atom lies at a depth of 0.0 Å for Mg, 0.6 Å for Bi and 2.8 Å for Ba", "note": "The lattice lengths are the unstrained crystal's, and the bare levels the strained film's.", "hse06_gap_eV": 0.49, "r2scan_rvv10_gap_without_spin_orbit_coupling_eV": 1.05, "spin_orbit_coupling_included": true, "bare_ionisation_energy_eV": 3.58, "bare_electron_affinity_eV": 3.09}, "fit": "5 cells of BaMg₂Bi₂(0001) on 4 of Mg₂V₂O₇(001), with [11-20] along [100], in 104.5 Å² and 251 atoms; the film is strained by +2.7% and −0.5% in the plane and −0.7% along its normal", "values": {"valence_offset_eV": 4.23, "conduction_offset_eV": 0.5, "work_of_separation_J_per_m2": 0.77, "shortest_distance_across_A": 2.0, "interface_dipole_eV": -0.4, "alignment": "a broken gap (type III), with the lower conduction edge in Mg₂V₂O₇ and the higher valence edge in BaMg₂Bi₂"}, "standard_errors": {"valence_offset_eV": 0.2, "conduction_offset_eV": 0.2, "interface_dipole_eV": 0.2}, "definitions": {"valence_offset_eV": "The film's valence edge less the substrate's.", "conduction_offset_eV": "The film's conduction edge less the substrate's.", "work_of_separation_J_per_m2": "The energy to part the interface into two relaxed slabs, with the film still strained.", "shortest_distance_across_A": "The shortest distance between an atom of the substrate and one of the film.", "interface_dipole_eV": "How far joining raises the film's levels against the substrate's, from where a common vacuum level puts them.", "standard_errors": "Rough allowances for tied endings, a field in a slab, charge in r²SCAN's bands or a semimetal's gap on the k-mesh. They aren't statistical, and leave out the method's own error."}, "search": ["the learned potential PET-MAD, with D3's dispersion, relaxed 32 placings, and has a work of separation of 0.81 J/m² for this one", "Mg₂V₂O₇ ends, before relaxing and in one cell of its face, in O₂, Mg at 0.4 Å, V at 0.9 Å, O₂ at 1.8 Å", "BaMg₂Bi₂ ends, before relaxing and in one cell of its face, in Mg, Bi at 0.9 Å"], "other_endings": [], "bonding": "shortest distance across 2.00 Å (Mg–O, the film's atom first); contacts within 1.17 times their covalent radii and 0.7 Å of both atoms' shortest: Mg–O 6.7 per nm² at 2.00–2.18 Å, Mg–V 1.0 per nm² at 2.82 Å, Bi–Mg 1.0 per nm² at 3.08 Å", "structure": {"cell_A": [[4.923, 0.0, 0.0], [1.786, 21.237, 0.0], [0.0, 0.0, 57.6]], "symbols": "O O Mg V O O O V Mg O O O O Mg V O O O V Mg O O O O Mg V O O O V Mg O O O O Mg V O O O V Mg O O O O Mg V O O O V Mg O O O O Mg V O O O V Mg O O O O Mg V O O O V Mg O O O O Mg V O O O V Mg O O O O Mg V O O O V Mg O O O O Mg V O O O V Mg O O O O Mg V O O O V Mg O O O O Mg V O O O V Mg O O O O Mg V O O O V Mg O O O O Mg V O O O V Mg O O O O Mg V O O O V Mg O O O O Mg V O O O V Mg O O Mg Bi Ba Bi Mg Mg Bi Ba Bi Mg Mg Bi Ba Bi Mg Mg Bi Ba Bi Mg Mg Bi Ba Bi Mg Mg Bi Ba Bi Mg Mg Bi Ba Bi Mg Mg Bi Ba Bi Mg Mg Bi Ba Bi Mg Mg Bi Ba Bi Mg Mg Bi Ba Bi Mg Mg Bi Ba Bi Mg Mg Bi Ba Bi Mg Mg Bi Ba Bi Mg Mg Bi Ba Bi Mg", "substrate_atoms": 176, "positions_from_the_learned_potential_A": [[2.64, 3.11, 7.05], [0.97, 0.85, 7.32], [4.03, 4.48, 7.63], [1.55, 2.27, 8.01], [0.28, 3.26, 8.59], [2.88, 5.15, 9.0], [2.24, 2.03, 9.68], [3.2, 0.67, 10.33], [0.74, 3.04, 10.82], [4.59, 1.28, 11.1], [1.48, 4.9, 11.26], [4.18, 3.85, 12.09], [1.91, 2.14, 12.34], [0.84, 0.38, 12.55], [3.27, 2.86, 13.11], [4.32, 1.56, 13.81], [2.77, 3.76, 14.39], [5.31, 5.25, 14.56], [0.09, 1.02, 15.36], [1.56, 4.24, 15.87], [0.87, 2.35, 16.04], [3.58, 0.57, 16.29], [5.16, 5.25, 17.13], [2.94, 3.48, 17.38], [2.25, 1.58, 17.55], [3.73, 4.8, 18.06], [3.43, 0.57, 18.86], [1.05, 2.06, 19.04], [4.42, 4.26, 19.62], [0.55, 2.97, 20.31], [3.76, 0.13, 20.87], [1.89, 3.69, 21.14], [4.54, 1.97, 21.34], [2.36, 0.89, 22.23], [4.19, 4.51, 22.43], [3.06, 2.78, 22.52], [0.65, 5.09, 23.23], [1.73, 3.75, 23.94], [1.08, 0.56, 24.52], [3.73, 2.59, 25.1], [2.41, 3.48, 25.58], [4.81, 1.17, 25.91], [2.94, 4.91, 26.44], [1.4, 2.47, 26.56], [1.85, 8.42, 7.05], [5.11, 6.16, 7.32], [3.25, 9.79, 7.63], [0.77, 7.58, 8.01], [4.42, 8.57, 8.59], [2.09, 10.46, 9.0], [1.45, 7.34, 9.68], [2.42, 5.98, 10.33], [4.88, 8.35, 10.82], [3.81, 6.59, 11.1], [5.61, 10.21, 11.26], [3.4, 9.16, 12.09], [1.13, 7.45, 12.34], [4.98, 5.69, 12.55], [2.48, 8.16, 13.11], [3.53, 6.87, 13.81], [1.98, 9.07, 14.39], [4.52, 10.56, 14.56], [4.23, 6.33, 15.36], [5.7, 9.55, 15.87], [5.01, 7.65, 16.04], [2.79, 5.88, 16.29], [4.38, 10.56, 17.13], [2.16, 8.79, 17.38], [1.47, 6.89, 17.55], [2.94, 10.11, 18.06], [2.65, 5.88, 18.86], [5.19, 7.37, 19.04], [3.64, 9.57, 19.62], [4.69, 8.27, 20.31], [2.97, 5.44, 20.87], [1.12, 8.98, 21.1], [3.76, 7.27, 21.35], [1.56, 6.18, 22.31], [3.33, 9.88, 22.39], [2.3, 8.07, 22.51], [4.66, 10.51, 23.23], [0.78, 9.11, 23.77], [5.08, 5.85, 24.6], [2.84, 7.81, 24.74], [1.56, 8.77, 25.32], [3.94, 6.69, 25.94], [1.99, 10.14, 26.23], [5.46, 7.97, 26.38], [5.99, 13.73, 7.05], [4.33, 11.47, 7.32], [2.46, 15.1, 7.63], [4.9, 12.89, 8.01], [3.64, 13.88, 8.59], [6.23, 15.77, 9.0], [5.59, 12.65, 9.68], [1.63, 11.29, 10.33], [4.09, 13.66, 10.82], [3.02, 11.9, 11.1], [4.83, 15.52, 11.26], [2.62, 14.47, 12.09], [5.27, 12.76, 12.34], [4.2, 11.0, 12.55], [1.7, 13.47, 13.11], [2.75, 12.18, 13.81], [6.12, 14.38, 14.39], [3.74, 15.87, 14.56], [3.44, 11.64, 15.36], [4.92, 14.86, 15.87], [4.23, 12.96, 16.04], [2.01, 11.19, 16.29], [3.59, 15.86, 17.13], [1.37, 14.09, 17.38], [5.61, 12.2, 17.55], [2.16, 15.42, 18.06], [1.86, 11.19, 18.86], [4.4, 12.68, 19.04], [2.85, 14.88, 19.62], [3.9, 13.58, 20.31], [2.19, 10.75, 20.87], [5.25, 14.31, 21.08], [2.96, 12.59, 21.35], [5.64, 11.55, 22.31], [2.57, 15.16, 22.43], [1.47, 13.42, 22.49], [3.98, 15.78, 23.16], [5.03, 14.41, 23.75], [4.13, 11.25, 24.61], [1.53, 12.84, 25.16], [5.42, 14.1, 25.47], [2.97, 11.87, 26.07], [1.41, 15.36, 26.19], [3.97, 13.68, 26.32], [5.21, 19.04, 7.05], [3.54, 16.78, 7.32], [6.6, 20.41, 7.63], [4.12, 18.2, 8.01], [2.85, 19.19, 8.59], [5.45, 21.08, 9.0], [4.81, 17.96, 9.68], [5.77, 16.6, 10.33], [3.31, 18.97, 10.82], [2.24, 17.21, 11.1], [4.05, 20.83, 11.26], [1.83, 19.78, 12.09], [4.48, 18.07, 12.34], [3.41, 16.31, 12.55], [5.84, 18.78, 13.11], [1.96, 17.48, 13.81], [5.34, 19.69, 14.39], [2.95, 21.18, 14.56], [2.66, 16.95, 15.36], [4.13, 20.17, 15.87], [3.44, 18.27, 16.04], [6.15, 16.5, 16.29], [2.81, 21.17, 17.13], [5.51, 19.4, 17.38], [4.82, 17.51, 17.55], [6.3, 20.73, 18.06], [6.0, 16.49, 18.86], [3.62, 17.99, 19.04], [2.07, 20.19, 19.62], [3.12, 18.89, 20.31], [1.4, 16.06, 20.87], [4.48, 19.61, 21.08], [2.21, 17.87, 21.34], [4.89, 16.84, 22.2], [1.8, 20.48, 22.38], [5.68, 18.68, 22.46], [3.24, 21.01, 23.13], [4.18, 19.53, 23.69], [3.62, 16.51, 24.59], [6.36, 18.37, 24.78], [5.03, 19.32, 25.23], [2.52, 17.23, 26.02], [5.52, 20.79, 25.8], [4.16, 18.53, 26.48], [0.85, 4.2, 50.55], [3.29, 5.62, 50.03], [3.37, 2.78, 47.75], [0.88, 4.2, 45.56], [3.31, 5.62, 44.64], [0.87, 4.2, 42.62], [3.3, 5.61, 41.7], [3.39, 2.78, 39.54], [0.88, 4.2, 37.37], [3.31, 5.62, 36.45], [0.87, 4.2, 34.43], [3.3, 5.61, 33.51], [3.37, 2.76, 31.48], [0.79, 4.24, 29.63], [3.15, 5.23, 28.46], [3.18, 8.45, 50.55], [5.61, 9.86, 50.03], [0.78, 7.03, 47.75], [3.21, 8.45, 45.56], [5.64, 9.86, 44.64], [3.19, 8.44, 42.62], [5.63, 9.86, 41.7], [0.79, 7.03, 39.54], [3.21, 8.45, 37.37], [5.64, 9.86, 36.45], [3.19, 8.44, 34.43], [5.63, 9.86, 33.51], [0.87, 7.12, 31.32], [3.39, 8.18, 28.96], [0.97, 9.54, 28.01], [5.5, 12.7, 50.55], [3.02, 14.11, 50.03], [3.1, 11.28, 47.75], [5.54, 12.69, 45.56], [3.04, 14.11, 44.64], [5.52, 12.69, 42.62], [3.03, 14.11, 41.7], [3.12, 11.28, 39.54], [5.54, 12.69, 37.37], [3.04, 14.11, 36.45], [5.52, 12.69, 34.43], [3.03, 14.11, 33.51], [3.36, 11.15, 31.03], [5.88, 12.47, 28.87], [2.69, 14.52, 27.64], [2.91, 16.94, 50.55], [5.34, 18.36, 50.03], [5.43, 15.53, 47.75], [2.94, 16.94, 45.56], [5.37, 18.36, 44.64], [2.92, 16.94, 42.62], [5.36, 18.35, 41.7], [5.45, 15.52, 39.54], [2.94, 16.94, 37.37], [5.37, 18.36, 36.45], [2.92, 16.94, 34.43], [5.36, 18.35, 33.51], [5.31, 15.41, 31.14], [2.64, 17.04, 29.06], [4.99, 18.59, 28.32], [5.23, 21.19, 50.55], [0.96, 1.37, 50.03], [2.83, 19.77, 47.75], [5.27, 21.19, 45.56], [0.99, 1.37, 44.64], [5.25, 21.19, 42.62], [0.97, 1.37, 41.7], [2.85, 19.77, 39.54], [5.27, 21.19, 37.37], [0.99, 1.37, 36.45], [5.25, 21.19, 34.43], [0.97, 1.37, 33.51], [2.88, 19.85, 31.24], [3.75, 0.18, 29.06], [1.38, 1.75, 28.47]], "relaxed_positions_A": [[2.64, 3.11, 7.05], [0.97, 0.85, 7.32], [4.03, 4.48, 7.63], [1.55, 2.27, 8.01], [0.28, 3.26, 8.59], [2.88, 5.15, 9.0], [2.24, 2.03, 9.68], [3.2, 0.67, 10.33], [0.74, 3.04, 10.82], [4.59, 1.28, 11.1], [1.48, 4.9, 11.26], [4.18, 3.85, 12.09], [1.91, 2.14, 12.34], [0.84, 0.38, 12.55], [3.27, 2.86, 13.11], [4.32, 1.56, 13.81], [2.77, 3.76, 14.39], [5.31, 5.25, 14.56], [0.09, 1.02, 15.36], [1.56, 4.24, 15.87], [0.87, 2.35, 16.04], [3.58, 0.57, 16.29], [5.16, 5.25, 17.13], [2.94, 3.48, 17.38], [2.25, 1.58, 17.55], [3.73, 4.8, 18.06], [3.43, 0.57, 18.86], [1.05, 2.06, 19.04], [4.42, 4.26, 19.62], [0.55, 2.97, 20.31], [3.76, 0.13, 20.87], [1.9, 3.67, 21.12], [4.54, 1.97, 21.34], [2.36, 0.9, 22.2], [4.16, 4.54, 22.39], [3.08, 2.78, 22.58], [0.62, 5.14, 23.19], [1.64, 3.79, 23.88], [1.04, 0.59, 24.48], [3.68, 2.59, 24.89], [2.37, 3.5, 25.49], [4.74, 1.24, 25.84], [2.94, 4.9, 26.34], [1.39, 2.49, 26.48], [1.85, 8.42, 7.05], [5.11, 6.16, 7.32], [3.25, 9.79, 7.63], [0.77, 7.58, 8.01], [4.42, 8.57, 8.59], [2.09, 10.46, 9.0], [1.45, 7.34, 9.68], [2.42, 5.98, 10.33], [4.88, 8.35, 10.82], [3.81, 6.59, 11.1], [5.61, 10.21, 11.26], [3.4, 9.16, 12.09], [1.13, 7.45, 12.34], [4.98, 5.69, 12.55], [2.48, 8.16, 13.11], [3.53, 6.87, 13.81], [1.98, 9.07, 14.39], [4.52, 10.56, 14.56], [4.23, 6.33, 15.36], [5.7, 9.55, 15.87], [5.01, 7.65, 16.04], [2.79, 5.88, 16.29], [4.38, 10.56, 17.13], [2.16, 8.79, 17.38], [1.47, 6.89, 17.55], [2.94, 10.11, 18.06], [2.65, 5.88, 18.86], [5.19, 7.37, 19.04], [3.64, 9.57, 19.62], [4.69, 8.27, 20.31], [2.97, 5.44, 20.87], [1.13, 8.97, 21.07], [3.76, 7.27, 21.34], [1.55, 6.2, 22.24], [3.33, 9.87, 22.35], [2.31, 8.07, 22.54], [4.68, 10.51, 23.17], [0.78, 9.12, 23.73], [5.07, 5.95, 24.54], [2.83, 7.82, 24.66], [1.56, 8.8, 25.29], [3.93, 6.74, 25.9], [2.0, 10.18, 26.17], [5.41, 8.06, 26.37], [5.99, 13.73, 7.05], [4.33, 11.47, 7.32], [2.46, 15.1, 7.63], [4.9, 12.89, 8.01], [3.64, 13.88, 8.59], [6.23, 15.77, 9.0], [5.59, 12.65, 9.68], [1.63, 11.29, 10.33], [4.09, 13.66, 10.82], [3.02, 11.9, 11.1], [4.83, 15.52, 11.26], [2.62, 14.47, 12.09], [5.27, 12.76, 12.34], [4.2, 11.0, 12.55], [1.7, 13.47, 13.11], [2.75, 12.18, 13.81], [6.12, 14.38, 14.39], [3.74, 15.87, 14.56], [3.44, 11.64, 15.36], [4.92, 14.86, 15.87], [4.23, 12.96, 16.04], [2.01, 11.19, 16.29], [3.59, 15.86, 17.13], [1.37, 14.09, 17.38], [5.61, 12.2, 17.55], [2.16, 15.42, 18.06], [1.86, 11.19, 18.86], [4.4, 12.68, 19.04], [2.85, 14.88, 19.62], [3.9, 13.58, 20.31], [2.19, 10.75, 20.87], [5.26, 14.28, 21.08], [2.96, 12.6, 21.34], [5.64, 11.54, 22.22], [2.57, 15.17, 22.39], [1.49, 13.4, 22.61], [3.97, 15.81, 23.13], [5.0, 14.49, 23.74], [4.15, 11.28, 24.53], [1.64, 12.91, 24.81], [5.48, 14.09, 25.45], [2.93, 11.94, 25.92], [1.45, 15.35, 26.17], [3.99, 13.69, 26.26], [5.21, 19.04, 7.05], [3.54, 16.78, 7.32], [6.6, 20.41, 7.63], [4.12, 18.2, 8.01], [2.85, 19.19, 8.59], [5.45, 21.08, 9.0], [4.81, 17.96, 9.68], [5.77, 16.6, 10.33], [3.31, 18.97, 10.82], [2.24, 17.21, 11.1], [4.05, 20.83, 11.26], [1.83, 19.78, 12.09], [4.48, 18.07, 12.34], [3.41, 16.31, 12.55], [5.84, 18.78, 13.11], [1.96, 17.48, 13.81], [5.34, 19.69, 14.39], [2.95, 21.18, 14.56], [2.66, 16.95, 15.36], [4.13, 20.17, 15.87], [3.44, 18.27, 16.04], [6.15, 16.5, 16.29], [2.81, 21.17, 17.13], [5.51, 19.4, 17.38], [4.82, 17.51, 17.55], [6.3, 20.73, 18.06], [6.0, 16.49, 18.86], [3.62, 17.99, 19.04], [2.07, 20.19, 19.62], [3.12, 18.89, 20.31], [1.4, 16.06, 20.87], [4.48, 19.61, 21.06], [2.21, 17.88, 21.34], [4.88, 16.86, 22.14], [1.79, 20.48, 22.34], [5.68, 18.68, 22.49], [3.21, 21.03, 23.1], [4.13, 19.56, 23.65], [3.59, 16.61, 24.52], [6.29, 18.37, 24.7], [4.98, 19.34, 25.2], [2.47, 17.26, 25.96], [5.5, 20.8, 25.75], [4.1, 18.58, 26.46], [0.78, 4.22, 50.46], [3.22, 5.64, 49.94], [3.31, 2.81, 47.66], [0.82, 4.22, 45.47], [3.25, 5.64, 44.55], [0.8, 4.22, 42.53], [3.23, 5.64, 41.61], [3.32, 2.81, 39.44], [0.82, 4.22, 37.28], [3.25, 5.64, 36.36], [0.8, 4.22, 34.34], [3.23, 5.64, 33.42], [3.31, 2.8, 31.42], [0.7, 4.26, 29.46], [3.09, 5.25, 28.36], [3.11, 8.47, 50.46], [5.55, 9.89, 49.94], [0.71, 7.05, 47.66], [3.14, 8.47, 45.47], [5.57, 9.89, 44.55], [3.13, 8.47, 42.53], [5.56, 9.88, 41.61], [0.73, 7.05, 39.44], [3.14, 8.47, 37.28], [5.57, 9.89, 36.36], [3.13, 8.47, 34.34], [5.56, 9.88, 33.42], [0.78, 7.11, 31.29], [3.27, 8.18, 28.9], [0.87, 9.55, 27.91], [5.44, 12.72, 50.46], [2.95, 14.13, 49.94], [3.04, 11.3, 47.66], [5.47, 12.72, 45.47], [2.98, 14.13, 44.55], [5.45, 12.71, 42.53], [2.96, 14.13, 41.61], [3.05, 11.3, 39.44], [5.47, 12.72, 37.28], [2.98, 14.13, 36.36], [5.45, 12.71, 34.34], [2.96, 14.13, 33.42], [3.25, 11.2, 31.0], [5.77, 12.53, 28.71], [2.76, 14.53, 27.63], [2.84, 16.97, 50.46], [5.28, 18.38, 49.94], [5.36, 15.55, 47.66], [2.87, 16.96, 45.47], [5.3, 18.38, 44.55], [2.86, 16.96, 42.53], [5.29, 18.38, 41.61], [5.38, 15.55, 39.44], [2.87, 16.96, 37.28], [5.3, 18.38, 36.36], [2.86, 16.96, 34.34], [5.29, 18.38, 33.42], [5.28, 15.44, 31.14], [2.58, 17.08, 29.03], [4.93, 18.62, 28.28], [5.17, 21.21, 50.46], [0.89, 1.39, 49.94], [2.77, 19.8, 47.66], [5.2, 21.21, 45.47], [0.92, 1.39, 44.55], [5.18, 21.21, 42.53], [0.91, 1.39, 41.61], [2.78, 19.8, 39.44], [5.2, 21.21, 37.28], [0.92, 1.39, 36.36], [5.18, 21.21, 34.34], [0.91, 1.39, 33.42], [2.83, 19.86, 31.24], [3.76, 0.21, 28.96], [1.37, 1.74, 28.38]], "largest_force_eV_per_A": 0.047}, "notes_on_the_results": {"warnings": ["In r²SCAN's narrower gaps the two crystals' bands overlap, so charge that passes between them may make the offsets too small.", "The comparison with measurements had no search of the whole zone, and took every spin–orbit shift from r²SCAN, so it doesn't test how the edges of BaMg₂Bi₂ are found here."]}, "run_times": ["structure search with the learned potential PET-MAD and D3 (251 atoms): 772 s on 16 vCPUs (AMD EPYC).", "r²SCAN+rVV10 potentials and edges of a bulk crystal in our DFT code, 2 runs (5 to 22 atoms): 4 to 8 s each on 16 vCPUs (AMD EPYC).", "HSE06 band edges of a bulk crystal in our DFT code, 2 runs (5 to 22 atoms): 9 to 21 s each on 16 vCPUs (AMD EPYC, Intel Xeon).", "r²SCAN+rVV10 relaxation of a slab in our DFT code (251 atoms): 2,015 s on 60 vCPUs (AMD EPYC).", "r²SCAN+rVV10 single point of a slab in our DFT code (251 atoms): 275 s on 60 vCPUs (AMD EPYC).", "r²SCAN+rVV10 relaxation of a slab in our DFT code, 2 runs (75 to 176 atoms): 148 to 239 s each on 16 vCPUs (AMD EPYC).", "r²SCAN+rVV10 single point of a slab in our DFT code, 2 runs (75 to 176 atoms): 55 to 126 s each on 16 vCPUs (AMD EPYC).", "HSE06 band edges of Mg₂V₂O₇, at listed points and over the zone, in our DFT code (22 atoms): 26 s on 16 vCPUs (AMD EPYC).", "HSE06 band edges of BaMg₂Bi₂, at listed points and over the zone, in our DFT code (5 atoms): 14 s on 16 vCPUs (Intel Xeon).", "HSE06 band edges of BaMg₂Bi₂ over the zone, without and with spin–orbit coupling, each started from r²SCAN, in our DFT code (5 atoms): 392 s on 16 vCPUs (Intel Xeon)."]}